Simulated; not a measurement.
{"series": "Competing phases: a (101) superlattice of rutile TiO₂ and another oxide, with 3 and 1 planes of cations in turn, stress-free", "what_changes": "that oxide", "about": "These values are gathered from the members' own records, and the series may have further members that aren't given here. A pair of members is compared in the methods that have both. The methods disagree on it if two put it in opposite orders, each by more than any stated margin, and it's otherwise too close to tell if one is within that margin. Signs are counted likewise. A percentage is null where the mean size is within the margin. Agreement between methods doesn't show that they're right.", "quantities": [{"quantity": "its energy over the compounds into which it could split, in meV per formula unit", "methods_and_checks": ["DFT in VASP at 0 K, in small ordered cells, from structures that the learned potential PET-MAD proposed. Each functional has its own relaxations, but for HSE06, which is on the r²SCAN+rVV10 structures. For such cells it has no check against measurements."], "members": [{"member": "GeO₂", "r²SCAN+rVV10": 54.9, "PBEsol": 49.9, "LDA": 55.0, "HSE06": 55.9}, {"member": "SnO₂", "r²SCAN+rVV10": 55.5, "PBEsol": 56.6, "LDA": 64.3, "HSE06": 54.3}], "agreement": {"margin": 1.5, "all methods": {"on_each_member's_sign": {"agree": 2, "disagree": 0}, "on_each_pair's_order": {"agree": 0, "disagree": 1}}, "PBEsol against r²SCAN+rVV10": {"on_each_member's_sign": {"agree": 2, "disagree": 0}, "on_each_pair's_order": {"agree": 0, "disagree": 0, "too_close_to_tell": 1}, "mean_difference": -1.95, "mean_absolute_difference_as_percent_of_the_mean_size": 5.5, "mean_absolute_difference_in_changes_between_members_as_percent_of_their_mean_size": null}, "LDA against r²SCAN+rVV10": {"on_each_member's_sign": {"agree": 2, "disagree": 0}, "on_each_pair's_order": {"agree": 0, "disagree": 0, "too_close_to_tell": 1}, "mean_difference": 4.45, "mean_absolute_difference_as_percent_of_the_mean_size": 8.1, "mean_absolute_difference_in_changes_between_members_as_percent_of_their_mean_size": null}, "HSE06 against r²SCAN+rVV10": {"on_each_member's_sign": {"agree": 2, "disagree": 0}, "on_each_pair's_order": {"agree": 0, "disagree": 0, "too_close_to_tell": 1}, "mean_difference": -0.1, "mean_absolute_difference_as_percent_of_the_mean_size": 2.0, "mean_absolute_difference_in_changes_between_members_as_percent_of_their_mean_size": null}}}]}